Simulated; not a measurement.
{"material": "P-3m1 SrMg₂As₂(0001) on Pnma Na₂S₅(110)", "family": "junctions of semiconductors and insulators", "design": {"substrate": "Na2S5", "film": "SrMg2As2", "fit": 1}, "method": "One abrupt interface between two stoichiometric slabs in vacuum, at 0 K, with the film strained to the substrate. Indices are on the axes of each space group's standard setting. Each crystal was relaxed beforehand in r²SCAN+rVV10 in VASP. The learned potential PET-MAD ranked its faces and endings, and with D3 chose the arrangement, and but for magnetic metals and some other magnets set the film's thinning and inner displacements and each slab's far face, which DFT holds as they are. r²SCAN+rVV10 in our DFT code (PAW, 480 eV, dipole correction) relaxed up to 6 Å on each side of the interface, and the same atoms of each slab alone, for up to three pairs of endings. The values are those of the pair with the highest work of separation less the cost of its two cuts, which is the potential's less what the bare slabs gain in DFT. Band edges are those of the unstrained bulk crystals in HSE06, plus any spin–orbit shift from r²SCAN in VASP, lined up by the atoms' potentials in each slab's middle, and followed to the interface along any field there.", "check_against_measurements": {"summary": "The valence offsets were compared with published measurements on 103 pairs, whatever face was measured, and the conduction offsets on 40, many of them derived from measured gaps. They were 0.91 and 0.93 eV off (root mean square). Half of the valence offsets were within 0.38 eV, but 19 missed by over 1 eV, and the worst by 3.9 eV. Sorted afterwards, those with a face that is said to be made neutral by a partly filled plane, or with a warning of a field, did no better than predicting no change, and those with a gap of over 6 eV were about 1.2 eV off. The work and the dipole are unchecked. About a fifth of the library was added after this comparison: most of its magnets, ordered alloys and semimetals, every crystal of over 24 atoms, and those with Pr, Nd or a noble gas.", "properties": {"valence offset": {"bar": "missed, with a mean error in a change of 0.92 eV, against a bar of 0.35 and 1.76 for predicting no change", "least_change_taken_as_resolved": "0.95 eV"}, "conduction offset": {"bar": "missed, with a mean error in a change of 0.70 eV, against a bar of 0.35 and 1.42 for predicting no change", "least_change_taken_as_resolved": "0.95 eV"}}}, "warnings": ["Only those faces of Na₂S₅ that have small cells were tried, so it may have one of lower energy.", "Nothing tests how far the two crystals would react in time, or whether this interface could be grown. Other faces, endings or oxygen contents can give very different values."], "caution": "Some of these results are doubtful; see the notes after them.", "substrate": {"formula": "Na2S5", "space_group": "Pnma", "lattice_lengths_A": [7.573, 14.385, 5.74], "face": "(110)", "cells_in_the_ending": 1, "outer_planes_before_relaxing": "NaS, S at 0.9 Å, S₃ at 1.5 Å, Na₂ at 2.2 Å (the cut goes through a plane of NaS₂, and leaves it partly filled, with NaS)", "on_the_relaxed_bare_face": "each element's outermost atom lies at a depth of 0.0 Å for S and 0.3 Å for Na", "hse06_gap_eV": 2.78, "r2scan_rvv10_gap_without_spin_orbit_coupling_eV": 1.96, "spin_orbit_coupling_included": false, "bare_ionisation_energy_eV": 5.09, "bare_electron_affinity_eV": 2.31}, "film": {"formula": "SrMg2As2", "space_group": "P-3m1", "lattice_lengths_A": [4.402, 4.402, 7.389], "face": "(0001)", "cells_in_the_ending": 1, "outer_planes_before_relaxing": "Mg, As at 0.8 Å, Sr at 2.7 Å", "on_the_relaxed_bare_face": "each element's outermost atom lies at a depth of 0.0 Å for Mg, 0.6 Å for As and 2.6 Å for Sr", "note": "The lattice lengths are the unstrained crystal's, and the bare levels the strained film's.", "hse06_gap_eV": 1.86, "r2scan_rvv10_gap_without_spin_orbit_coupling_eV": 1.7, "spin_orbit_coupling_included": true, "bare_ionisation_energy_eV": 4.22, "bare_electron_affinity_eV": 2.36}, "fit": "11 cells of SrMg₂As₂(0001) on 2 of Na₂S₅(110), with [5-4-10] along [001], in 186.6 Å² and 333 atoms; the film is strained by +3.9% and −2.7% in the plane and −0.1% along its normal", "values": {"valence_offset_eV": 1.4, "conduction_offset_eV": 0.48, "work_of_separation_J_per_m2": 0.49, "shortest_distance_across_A": 2.3, "interface_dipole_eV": 0.54, "alignment": "staggered (type II), with the lower conduction edge in Na₂S₅ and the higher valence edge in SrMg₂As₂"}, "standard_errors": {}, "definitions": {"valence_offset_eV": "The film's valence edge less the substrate's.", "conduction_offset_eV": "The film's conduction edge less the substrate's.", "work_of_separation_J_per_m2": "The energy to part the interface into two relaxed slabs, with the film still strained.", "shortest_distance_across_A": "The shortest distance between an atom of the substrate and one of the film.", "interface_dipole_eV": "How far joining raises the film's levels against the substrate's, from where a common vacuum level puts them."}, "search": ["the learned potential PET-MAD, with D3's dispersion, relaxed 32 placings, and has a work of separation of 0.57 J/m² for this one", "Na₂S₅ ends, before relaxing and in one cell of its face, in NaS, S at 0.9 Å, S₃ at 1.5 Å, Na₂ at 2.2 Å (the cut goes through a plane of NaS₂, and leaves it partly filled, with NaS)", "SrMg₂As₂ ends, before relaxing and in one cell of its face, in Mg, As at 0.8 Å, Sr at 2.7 Å"], "other_endings": [], "bonding": "shortest distance across 2.30 Å (As–S, the film's atom first); contacts within 1.17 times their covalent radii and 0.7 Å of both atoms' shortest: As–S 0.5 per nm² at 2.30 Å, Mg–S 3.8 per nm² at 2.52–2.75 Å, As–Na 1.1 per nm² at 2.85–3.33 Å, Mg–Na 1.6 per nm² at 3.03–3.34 Å", "structure": {"cell_A": [[11.479, 0.0, 0.0], [0.0, 16.257, 0.0], [0.0, 0.0, 56.0]], "symbols": "S Na S S S S Na Na S S S S S Na Na S S S S S Na Na S S S S S Na Na S S S S S Na Na S S S S S Na Na S S S S S Na Na S S S S S Na Na S S S S S Na Na S S S S S Na Na S S S S S Na Na S S S S Na S S Na S S S S Na Na S S S S S Na Na S S S S S Na Na S S S S S Na Na S S S S S Na Na S S S S S Na Na S S S S S Na Na S S S S S Na Na S S S S S Na Na S S S S S Na Na S S S S S Na Na S S S S Na S Mg As Sr As Mg Mg As Sr As Mg Mg As Sr As Mg Mg As Sr As Mg Mg As Sr As Mg Mg As Sr As Mg Mg As Sr As Mg Mg As Sr As Mg Mg As Sr As Mg Mg As Sr As Mg Mg As Sr As Mg Mg As Sr As Mg Mg As Sr As Mg Mg As Sr As Mg Mg As Sr As Mg Mg As Sr As Mg Mg As Sr As Mg Mg As Sr As Mg Mg As Sr As Mg Mg As Sr As Mg Mg As Sr As Mg Mg As Sr As Mg Mg As Sr As Mg Mg As Sr As Mg Mg As Sr As Mg Mg As Sr As Mg Mg As Sr As Mg Mg As Sr As Mg Mg As Sr As Mg Mg As Sr As Mg Mg As Sr As Mg Mg As Sr As Mg Mg As Sr As Mg", "substrate_atoms": 168, "positions_from_the_learned_potential_A": [[4.97, 3.69, 6.77], [1.48, 5.38, 7.1], [0.86, 2.81, 7.68], [4.07, 5.0, 8.13], [4.86, 10.51, 8.24], [5.03, 6.87, 8.13], [2.9, 8.74, 9.13], [0.05, 0.57, 9.13], [0.68, 10.55, 9.54], [0.86, 6.74, 9.48], [1.56, 12.45, 9.55], [3.55, 2.2, 10.11], [4.77, 14.57, 10.24], [1.22, 3.99, 10.29], [4.08, 11.83, 10.82], [1.98, 1.23, 11.02], [0.67, 13.62, 11.02], [4.47, 3.37, 11.57], [3.87, 9.1, 11.67], [3.52, 5.22, 11.66], [0.02, 7.06, 12.27], [2.88, 15.13, 12.3], [2.23, 8.9, 12.89], [1.92, 5.04, 12.95], [1.3, 10.74, 12.99], [5.1, 0.48, 13.44], [3.82, 12.84, 13.58], [1.69, 2.29, 13.6], [4.56, 10.05, 14.3], [0.95, 15.77, 14.32], [2.23, 11.87, 14.46], [4.16, 1.61, 14.91], [4.79, 7.31, 14.95], [5.1, 3.45, 15.01], [2.87, 5.29, 15.63], [0.0, 13.42, 15.63], [0.64, 7.13, 16.24], [0.95, 3.28, 16.3], [1.57, 8.98, 16.35], [3.51, 14.97, 16.79], [4.79, 11.08, 16.93], [1.18, 0.53, 16.95], [4.05, 8.29, 17.65], [1.92, 14.0, 17.67], [0.64, 10.11, 17.81], [4.44, 16.1, 18.26], [3.82, 5.54, 18.3], [3.51, 1.69, 18.36], [0.0, 3.53, 18.98], [2.87, 11.66, 18.98], [2.23, 5.37, 19.59], [1.92, 1.51, 19.66], [1.3, 7.21, 19.7], [5.1, 13.21, 20.14], [3.82, 9.31, 20.28], [1.69, 15.02, 20.3], [4.56, 6.53, 21.0], [0.95, 12.24, 21.02], [2.23, 8.34, 21.16], [4.16, 14.34, 21.61], [4.79, 3.78, 21.65], [5.12, 16.18, 21.76], [2.89, 1.77, 22.31], [0.01, 9.98, 22.31], [0.64, 3.59, 22.96], [0.99, 16.01, 23.0], [1.58, 5.44, 23.03], [3.62, 11.33, 24.7], [4.72, 7.64, 23.45], [1.17, 13.3, 23.75], [4.03, 4.84, 24.23], [1.64, 10.76, 24.79], [0.65, 6.61, 24.48], [4.1, 12.68, 26.26], [3.99, 2.0, 24.97], [3.13, 14.48, 25.91], [11.47, 0.22, 25.51], [2.82, 8.44, 25.25], [2.42, 1.65, 26.3], [1.22, 14.29, 26.66], [1.74, 3.6, 26.66], [3.57, 6.53, 27.06], [4.39, 3.67, 27.14], [1.59, 6.67, 27.8], [10.71, 3.69, 6.77], [7.22, 5.38, 7.1], [6.6, 2.81, 7.68], [9.81, 5.0, 8.13], [10.6, 10.51, 8.24], [10.77, 6.87, 8.13], [8.64, 8.74, 9.13], [5.79, 0.57, 9.13], [6.42, 10.55, 9.54], [6.6, 6.74, 9.48], [7.3, 12.45, 9.55], [9.29, 2.2, 10.11], [10.51, 14.57, 10.24], [6.96, 3.99, 10.29], [9.82, 11.83, 10.82], [7.72, 1.23, 11.02], [6.41, 13.62, 11.02], [10.21, 3.37, 11.57], [9.61, 9.1, 11.67], [9.26, 5.22, 11.66], [5.76, 7.06, 12.27], [8.62, 15.13, 12.3], [7.97, 8.9, 12.89], [7.66, 5.04, 12.95], [7.03, 10.74, 12.99], [10.84, 0.48, 13.44], [9.56, 12.84, 13.58], [7.43, 2.29, 13.6], [10.3, 10.05, 14.3], [6.69, 15.77, 14.32], [7.97, 11.87, 14.46], [9.9, 1.61, 14.91], [10.53, 7.31, 14.95], [10.84, 3.45, 15.01], [8.61, 5.29, 15.63], [5.74, 13.42, 15.63], [6.38, 7.13, 16.24], [6.69, 3.28, 16.3], [7.31, 8.98, 16.35], [9.25, 14.97, 16.79], [10.53, 11.08, 16.93], [6.92, 0.53, 16.95], [9.79, 8.29, 17.65], [7.66, 14.0, 17.67], [6.38, 10.11, 17.81], [10.18, 16.1, 18.26], [9.56, 5.54, 18.3], [9.25, 1.69, 18.36], [5.74, 3.53, 18.98], [8.61, 11.66, 18.98], [7.97, 5.37, 19.59], [7.66, 1.51, 19.66], [7.03, 7.21, 19.7], [10.84, 13.21, 20.14], [9.56, 9.31, 20.28], [7.43, 15.02, 20.3], [10.3, 6.53, 21.0], [6.69, 12.24, 21.02], [7.97, 8.34, 21.16], [9.9, 14.34, 21.61], [10.53, 3.78, 21.65], [10.84, 16.19, 21.74], [8.63, 1.77, 22.31], [5.75, 9.95, 22.26], [6.44, 3.66, 22.87], [6.77, 15.93, 22.99], [7.29, 5.55, 22.93], [9.1, 11.43, 23.7], [10.61, 7.63, 23.52], [6.72, 13.22, 23.82], [9.8, 4.86, 24.2], [7.39, 10.59, 24.53], [6.31, 6.71, 24.37], [10.08, 12.55, 25.14], [9.57, 2.18, 25.24], [9.2, 14.43, 25.27], [6.05, 0.22, 25.54], [8.68, 8.37, 25.28], [8.08, 2.2, 26.67], [7.59, 14.33, 26.55], [7.0, 3.99, 26.11], [9.44, 6.15, 26.85], [10.65, 3.64, 27.39], [7.43, 5.68, 27.18], [3.48, 14.76, 49.23], [5.19, 0.47, 48.65], [2.78, 0.97, 46.64], [3.48, 14.77, 44.72], [5.18, 0.47, 43.92], [3.49, 14.77, 42.02], [5.2, 0.47, 41.22], [2.77, 0.97, 39.28], [3.48, 14.77, 37.34], [5.18, 0.47, 36.54], [3.49, 14.77, 34.64], [5.17, 0.47, 33.85], [2.67, 0.92, 31.88], [3.45, 14.77, 30.03], [5.11, 0.47, 29.44], [6.62, 11.81, 49.23], [8.32, 13.77, 48.65], [5.91, 14.27, 46.64], [6.61, 11.81, 44.72], [8.31, 13.78, 43.92], [6.62, 11.81, 42.02], [8.33, 13.78, 41.22], [5.9, 14.27, 39.28], [6.61, 11.81, 37.34], [8.31, 13.78, 36.54], [6.62, 11.81, 34.64], [8.32, 13.77, 33.86], [5.89, 14.22, 31.89], [6.56, 11.83, 29.9], [8.25, 13.81, 28.96], [10.79, 13.29, 49.23], [1.01, 15.25, 48.65], [10.09, 15.75, 46.64], [10.78, 13.29, 44.72], [1.01, 15.25, 43.92], [10.8, 13.29, 42.02], [1.02, 15.25, 41.22], [10.08, 15.75, 39.28], [10.78, 13.29, 37.34], [1.01, 15.25, 36.54], [10.8, 13.29, 34.64], [1.01, 15.25, 33.85], [10.06, 15.68, 31.83], [10.71, 13.29, 29.9], [1.05, 15.14, 29.01], [5.57, 7.37, 49.23], [7.27, 9.33, 48.65], [4.87, 9.84, 46.64], [5.56, 7.38, 44.72], [7.27, 9.34, 43.92], [5.58, 7.38, 42.02], [7.29, 9.34, 41.22], [4.86, 9.84, 39.28], [5.56, 7.38, 37.34], [7.27, 9.34, 36.54], [5.58, 7.38, 34.64], [7.28, 9.35, 33.87], [4.83, 9.91, 31.91], [5.63, 7.43, 30.2], [7.27, 9.39, 29.42], [9.75, 8.85, 49.23], [11.45, 10.81, 48.65], [9.04, 11.31, 46.64], [9.74, 8.86, 44.72], [11.44, 10.82, 43.92], [9.75, 8.86, 42.02], [11.46, 10.82, 41.22], [9.03, 11.32, 39.28], [9.74, 8.86, 37.34], [11.44, 10.82, 36.54], [9.75, 8.86, 34.64], [11.45, 10.82, 33.84], [9.02, 11.39, 31.84], [9.75, 8.89, 29.97], [11.45, 10.87, 29.23], [2.44, 10.33, 49.23], [4.14, 12.29, 48.65], [1.74, 12.79, 46.64], [2.43, 10.33, 44.72], [4.14, 12.3, 43.92], [2.45, 10.34, 42.02], [4.16, 12.3, 41.22], [1.73, 12.79, 39.28], [2.43, 10.33, 37.34], [4.14, 12.3, 36.54], [2.45, 10.34, 34.64], [4.14, 12.3, 33.86], [1.71, 12.82, 31.84], [2.45, 10.37, 29.88], [4.11, 12.35, 29.08], [4.53, 2.94, 49.23], [6.23, 4.9, 48.65], [3.82, 5.4, 46.64], [4.52, 2.94, 44.72], [6.22, 4.91, 43.92], [4.54, 2.95, 42.02], [6.24, 4.91, 41.22], [3.82, 5.41, 39.28], [4.52, 2.94, 37.34], [6.22, 4.91, 36.54], [4.54, 2.95, 34.64], [6.23, 4.91, 33.87], [3.83, 5.44, 31.9], [4.51, 3.0, 29.95], [6.37, 5.01, 29.49], [8.7, 4.42, 49.23], [10.41, 6.38, 48.65], [8.0, 6.88, 46.64], [8.69, 4.42, 44.72], [10.4, 6.39, 43.92], [8.71, 4.42, 42.02], [10.42, 6.39, 41.22], [7.99, 6.88, 39.28], [8.69, 4.42, 37.34], [10.4, 6.39, 36.54], [8.71, 4.42, 34.64], [10.45, 6.37, 33.84], [8.03, 6.91, 32.03], [8.71, 4.34, 30.27], [10.14, 6.4, 29.29], [1.4, 5.9, 49.23], [3.1, 7.86, 48.65], [0.69, 8.36, 46.64], [1.39, 5.9, 44.72], [3.09, 7.86, 43.92], [1.41, 5.9, 42.02], [3.11, 7.86, 41.22], [0.68, 8.36, 39.28], [1.39, 5.9, 37.34], [3.09, 7.86, 36.54], [1.41, 5.9, 34.64], [3.1, 7.86, 33.84], [0.71, 8.44, 31.84], [1.32, 5.82, 29.92], [3.4, 8.09, 29.03], [7.66, 16.24, 49.23], [9.36, 1.95, 48.65], [6.96, 2.45, 46.64], [7.65, 16.24, 44.72], [9.35, 1.95, 43.92], [7.67, 16.25, 42.02], [9.37, 1.95, 41.22], [6.95, 2.45, 39.28], [7.65, 16.24, 37.34], [9.35, 1.95, 36.54], [7.67, 16.25, 34.64], [9.37, 1.93, 33.86], [6.9, 2.42, 31.99], [7.54, 16.2, 30.09], [9.11, 1.85, 29.36], [0.35, 1.46, 49.23], [2.06, 3.42, 48.65], [11.13, 3.92, 46.64], [0.34, 1.47, 44.72], [2.05, 3.43, 43.92], [0.36, 1.47, 42.02], [2.07, 3.43, 41.22], [11.12, 3.93, 39.28], [0.34, 1.47, 37.34], [2.05, 3.43, 36.54], [0.36, 1.47, 34.64], [2.07, 3.43, 33.82], [11.1, 3.77, 31.91], [0.21, 1.38, 29.79], [1.99, 3.22, 29.12]], "relaxed_positions_A": [[4.97, 3.69, 6.77], [1.48, 5.38, 7.1], [0.86, 2.81, 7.68], [4.07, 5.0, 8.13], [4.86, 10.51, 8.24], [5.03, 6.87, 8.13], [2.9, 8.74, 9.13], [0.05, 0.57, 9.13], [0.68, 10.55, 9.54], [0.86, 6.74, 9.48], [1.56, 12.45, 9.55], [3.55, 2.2, 10.11], [4.77, 14.57, 10.24], [1.22, 3.99, 10.29], [4.08, 11.83, 10.82], [1.98, 1.23, 11.02], [0.67, 13.62, 11.02], [4.47, 3.37, 11.57], [3.87, 9.1, 11.67], [3.52, 5.22, 11.66], [0.02, 7.06, 12.27], [2.88, 15.13, 12.3], [2.23, 8.9, 12.89], [1.92, 5.04, 12.95], [1.3, 10.74, 12.99], [5.1, 0.48, 13.44], [3.82, 12.84, 13.58], [1.69, 2.29, 13.6], [4.56, 10.05, 14.3], [0.95, 15.77, 14.32], [2.23, 11.87, 14.46], [4.16, 1.61, 14.91], [4.79, 7.31, 14.95], [5.1, 3.45, 15.01], [2.87, 5.29, 15.63], [0.0, 13.42, 15.63], [0.64, 7.13, 16.24], [0.95, 3.28, 16.3], [1.57, 8.98, 16.35], [3.51, 14.97, 16.79], [4.79, 11.08, 16.93], [1.18, 0.53, 16.95], [4.05, 8.29, 17.65], [1.92, 14.0, 17.67], [0.64, 10.11, 17.81], [4.44, 16.1, 18.26], [3.82, 5.54, 18.3], [3.51, 1.69, 18.36], [0.0, 3.53, 18.98], [2.87, 11.66, 18.98], [2.23, 5.37, 19.59], [1.92, 1.51, 19.66], [1.3, 7.21, 19.7], [5.1, 13.21, 20.14], [3.82, 9.31, 20.28], [1.69, 15.02, 20.3], [4.56, 6.53, 21.0], [0.95, 12.24, 21.02], [2.23, 8.34, 21.16], [4.16, 14.34, 21.61], [4.79, 3.78, 21.65], [5.14, 16.16, 21.76], [2.89, 1.76, 22.36], [-0.01, 10.0, 22.35], [0.64, 3.62, 22.97], [0.95, 16.03, 23.03], [1.57, 5.47, 23.01], [3.59, 11.35, 24.55], [4.68, 7.63, 23.46], [1.13, 13.31, 23.81], [3.93, 4.83, 24.36], [1.63, 10.72, 24.7], [0.64, 6.62, 24.46], [4.12, 12.65, 26.12], [4.02, 1.97, 24.94], [3.14, 14.45, 25.81], [11.48, 0.21, 25.66], [2.84, 8.46, 25.36], [2.45, 1.63, 26.27], [1.26, 14.22, 26.65], [1.78, 3.59, 26.66], [3.6, 6.5, 27.05], [4.45, 3.61, 27.17], [1.58, 6.5, 27.7], [10.71, 3.69, 6.77], [7.22, 5.38, 7.1], [6.6, 2.81, 7.68], [9.81, 5.0, 8.13], [10.6, 10.51, 8.24], [10.77, 6.87, 8.13], [8.64, 8.74, 9.13], [5.79, 0.57, 9.13], [6.42, 10.55, 9.54], [6.6, 6.74, 9.48], [7.3, 12.45, 9.55], [9.29, 2.2, 10.11], [10.51, 14.57, 10.24], [6.96, 3.99, 10.29], [9.82, 11.83, 10.82], [7.72, 1.23, 11.02], [6.41, 13.62, 11.02], [10.21, 3.37, 11.57], [9.61, 9.1, 11.67], [9.26, 5.22, 11.66], [5.76, 7.06, 12.27], [8.62, 15.13, 12.3], [7.97, 8.9, 12.89], [7.66, 5.04, 12.95], [7.03, 10.74, 12.99], [10.84, 0.48, 13.44], [9.56, 12.84, 13.58], [7.43, 2.29, 13.6], [10.3, 10.05, 14.3], [6.69, 15.77, 14.32], [7.97, 11.87, 14.46], [9.9, 1.61, 14.91], [10.53, 7.31, 14.95], [10.84, 3.45, 15.01], [8.61, 5.29, 15.63], [5.74, 13.42, 15.63], [6.38, 7.13, 16.24], [6.69, 3.28, 16.3], [7.31, 8.98, 16.35], [9.25, 14.97, 16.79], [10.53, 11.08, 16.93], [6.92, 0.53, 16.95], [9.79, 8.29, 17.65], [7.66, 14.0, 17.67], [6.38, 10.11, 17.81], [10.18, 16.1, 18.26], [9.56, 5.54, 18.3], [9.25, 1.69, 18.36], [5.74, 3.53, 18.98], [8.61, 11.66, 18.98], [7.97, 5.37, 19.59], [7.66, 1.51, 19.66], [7.03, 7.21, 19.7], [10.84, 13.21, 20.14], [9.56, 9.31, 20.28], [7.43, 15.02, 20.3], [10.3, 6.53, 21.0], [6.69, 12.24, 21.02], [7.97, 8.34, 21.16], [9.9, 14.34, 21.61], [10.53, 3.78, 21.65], [10.85, 16.18, 21.71], [8.62, 1.75, 22.38], [5.72, 9.96, 22.3], [6.41, 3.67, 22.91], [6.76, 15.9, 23.02], [7.27, 5.56, 22.97], [9.1, 11.47, 23.64], [10.57, 7.62, 23.53], [6.64, 13.18, 23.96], [9.77, 4.84, 24.25], [7.45, 10.54, 24.47], [6.26, 6.69, 24.4], [10.09, 12.55, 25.12], [9.56, 2.14, 25.22], [9.19, 14.42, 25.29], [6.02, 0.17, 25.66], [8.79, 8.42, 25.52], [8.08, 2.16, 26.68], [7.57, 14.24, 26.55], [7.03, 3.96, 26.09], [9.51, 6.06, 26.85], [10.7, 3.57, 27.47], [7.51, 5.6, 27.2], [3.51, 14.75, 49.25], [5.21, 0.45, 48.68], [2.81, 0.95, 46.66], [3.5, 14.75, 44.75], [5.2, 0.46, 43.94], [3.52, 14.75, 42.05], [5.22, 0.46, 41.24], [2.8, 0.96, 39.3], [3.5, 14.75, 37.36], [5.2, 0.46, 36.56], [3.52, 14.75, 34.66], [5.19, 0.46, 33.86], [2.7, 0.89, 31.9], [3.48, 14.75, 29.99], [5.13, 0.45, 29.44], [6.64, 11.79, 49.25], [8.34, 13.75, 48.68], [5.94, 14.26, 46.66], [6.63, 11.8, 44.75], [8.34, 13.76, 43.94], [6.65, 11.8, 42.05], [8.35, 13.76, 41.24], [5.93, 14.26, 39.3], [6.63, 11.8, 37.36], [8.34, 13.76, 36.56], [6.65, 11.8, 34.66], [8.34, 13.76, 33.87], [5.91, 14.2, 31.91], [6.57, 11.82, 29.89], [8.27, 13.77, 28.99], [10.81, 13.27, 49.25], [1.04, 15.23, 48.68], [10.11, 15.73, 46.66], [10.8, 13.27, 44.75], [1.03, 15.24, 43.94], [10.82, 13.28, 42.05], [1.05, 15.24, 41.24], [10.1, 15.74, 39.3], [10.8, 13.27, 37.36], [1.03, 15.24, 36.56], [10.82, 13.28, 34.66], [1.03, 15.24, 33.85], [10.07, 15.64, 31.85], [10.73, 13.27, 29.86], [1.07, 15.11, 29.04], [5.6, 7.36, 49.25], [7.3, 9.32, 48.68], [4.89, 9.82, 46.66], [5.59, 7.36, 44.75], [7.29, 9.33, 43.94], [5.6, 7.36, 42.05], [7.31, 9.33, 41.24], [4.88, 9.82, 39.3], [5.59, 7.36, 37.36], [7.29, 9.33, 36.56], [5.6, 7.36, 34.66], [7.3, 9.34, 33.87], [4.85, 9.89, 31.93], [5.67, 7.41, 30.14], [7.28, 9.38, 29.4], [9.77, 8.84, 49.25], [11.47, 10.8, 48.68], [9.07, 11.3, 46.66], [9.76, 8.84, 44.75], [11.47, 10.8, 43.94], [9.78, 8.84, 42.05], [11.48, 10.81, 41.24], [9.06, 11.3, 39.3], [9.76, 8.84, 37.36], [11.47, 10.8, 36.56], [9.78, 8.84, 34.66], [11.48, 10.81, 33.85], [9.04, 11.37, 31.87], [9.76, 8.89, 29.89], [11.46, 10.86, 29.2], [2.47, 10.32, 49.25], [4.17, 12.28, 48.68], [1.76, 12.78, 46.66], [2.46, 10.32, 44.75], [4.16, 12.28, 43.94], [2.47, 10.32, 42.05], [4.18, 12.28, 41.24], [1.75, 12.78, 39.3], [2.46, 10.32, 37.36], [4.16, 12.28, 36.56], [2.47, 10.32, 34.66], [4.16, 12.28, 33.87], [1.73, 12.8, 31.86], [2.46, 10.33, 29.82], [4.13, 12.31, 29.12], [4.55, 2.93, 49.25], [6.26, 4.89, 48.68], [3.85, 5.39, 46.66], [4.54, 2.93, 44.75], [6.25, 4.89, 43.94], [4.56, 2.93, 42.05], [6.27, 4.89, 41.24], [3.84, 5.39, 39.3], [4.54, 2.93, 37.36], [6.25, 4.89, 36.56], [4.56, 2.93, 34.66], [6.25, 4.89, 33.87], [3.85, 5.43, 31.95], [4.54, 2.98, 29.95], [6.38, 4.96, 29.54], [8.73, 4.4, 49.25], [10.43, 6.36, 48.68], [8.02, 6.87, 46.66], [8.72, 4.41, 44.75], [10.42, 6.37, 43.94], [8.74, 4.41, 42.05], [10.44, 6.37, 41.24], [8.01, 6.87, 39.3], [8.72, 4.41, 37.36], [10.42, 6.37, 36.56], [8.74, 4.41, 34.66], [10.47, 6.36, 33.84], [8.04, 6.9, 32.04], [8.75, 4.33, 30.23], [10.19, 6.4, 29.31], [1.42, 5.88, 49.25], [3.12, 7.84, 48.68], [0.72, 8.34, 46.66], [1.41, 5.88, 44.75], [3.12, 7.85, 43.94], [1.43, 5.89, 42.05], [3.14, 7.85, 41.24], [0.71, 8.35, 39.3], [1.41, 5.88, 37.36], [3.12, 7.85, 36.56], [1.43, 5.89, 34.66], [3.12, 7.85, 33.85], [0.72, 8.44, 31.87], [1.34, 5.83, 29.89], [3.41, 8.03, 29.05], [7.68, 16.23, 49.25], [9.39, 1.93, 48.68], [6.98, 2.43, 46.66], [7.67, 16.23, 44.75], [9.38, 1.94, 43.94], [7.69, 16.23, 42.05], [9.4, 1.94, 41.24], [6.97, 2.43, 39.3], [7.67, 16.23, 37.36], [9.38, 1.94, 36.56], [7.69, 16.23, 34.66], [9.39, 1.92, 33.87], [6.92, 2.39, 32.02], [7.56, 16.18, 30.03], [9.16, 1.83, 29.41], [0.38, 1.45, 49.25], [2.08, 3.41, 48.68], [11.15, 3.91, 46.66], [0.37, 1.45, 44.75], [2.07, 3.42, 43.94], [0.39, 1.45, 42.05], [2.09, 3.42, 41.24], [11.14, 3.91, 39.3], [0.37, 1.45, 37.36], [2.07, 3.42, 36.56], [0.39, 1.45, 34.66], [2.09, 3.42, 33.83], [11.11, 3.76, 31.97], [0.24, 1.36, 29.75], [2.02, 3.23, 29.15]], "largest_force_eV_per_A": 0.026}, "notes_on_the_results": {"warnings": ["Na₂S₅'s bare levels, and so the dipole, are those of its partly filled plane, and may be far from a real surface's. So may the line-up, where the crystals hardly bond.", "The joined cell has rearranged, moving an atom of S in Na₂S₅ by 1.8 Å, and another search could end elsewhere.", "The crystals have begun to react or mix, and the values include that. These atoms have lost at least half of their shortest bonds to their own crystal, and are bonded to the other: 1 S of Na₂S₅ (from S to Mg) and 1 S of Na₂S₅ (from S to As)."]}, "run_times": ["structure search with the learned potential PET-MAD and D3 (333 atoms): 725 s on 16 vCPUs (AMD EPYC).", "r²SCAN+rVV10 potentials and edges of a bulk crystal in our DFT code, 2 runs (5 to 28 atoms): 5 to 12 s each on 16 vCPUs (AMD EPYC).", "HSE06 band edges of a bulk crystal in our DFT code (28 atoms): 9 s on 60 vCPUs (AMD EPYC).", "HSE06 band edges of a bulk crystal in our DFT code (5 atoms): 12 s on 16 vCPUs (AMD EPYC).", "r²SCAN+rVV10 relaxation of a slab in our DFT code (333 atoms): 754 s on 60 vCPUs (Intel Xeon).", "r²SCAN+rVV10 single point of a slab in our DFT code (333 atoms): 317 s on 60 vCPUs (Intel Xeon).", "r²SCAN+rVV10 relaxation of a slab in our DFT code, 2 runs (165 to 168 atoms): 180 to 346 s each on 16 vCPUs (Intel Xeon).", "r²SCAN+rVV10 single point of a slab in our DFT code, 2 runs (165 to 168 atoms): 246 to 277 s each on 16 vCPUs (Intel Xeon).", "r²SCAN+rVV10 relaxation of a slab in our DFT code, with no result as it stopped with an error, 2 runs: 663 to 907 s each on 16 vCPUs (Intel Xeon).", "r²SCAN+rVV10 single point of a slab in our DFT code, with no result as it stopped with an error, 2 runs: 522 to 650 s each on 16 vCPUs (Intel Xeon)."]}